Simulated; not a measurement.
{"material": "Fd-3m TiW(111) [bcc (111)] on P-3m1 MgI₂(01-11)", "family": "metals on semiconductors and insulators", "design": {"substrate": "MgI2", "film": "TiW", "fit": 1}, "method": "One abrupt interface between two stoichiometric slabs in vacuum, at 0 K, with the film strained to the substrate. Indices are on the axes of each space group's standard setting. Each crystal was relaxed beforehand in r²SCAN+rVV10 in VASP. The learned potential PET-MAD ranked its faces and endings, and with D3 chose the arrangement, and but for magnetic metals and some other magnets set the film's thinning and inner displacements and each slab's far face, which DFT holds as they are. r²SCAN+rVV10 in our DFT code (PAW, 480 eV, dipole correction) relaxed up to 6 Å on each side of the interface, and the same atoms of each slab alone, for up to three pairs of endings. The values are those of the pair with the highest work of separation less the cost of its two cuts, which is the potential's less what the bare slabs gain in DFT. Band edges are those of the unstrained bulk crystals in HSE06, plus any spin–orbit shift from r²SCAN in VASP, lined up by the atoms' potentials in each slab's middle, and followed to the interface along any field there.", "check_against_measurements": {"summary": "The barriers were compared with published measurements on 249 pairs, whatever face was measured and with a pair's two barriers related by its measured gap, and were 0.45 eV off for electrons and 0.53 for holes (root mean square), with the largest misses on wide gaps. Their differences between two substrates under one metal beat predicting none, though for electrons only narrowly without the gaps of over 5 eV, but those between two metals on one substrate didn't: they were 0.44 eV off against 0.38, though 70% of those measured at 0.2 eV or more had the right sign. The works were compared with those of 62 pairs, mostly from liquid drops on ceramics or glass and then raised by 28% (the median by which the solid metals' calculated surface energies exceed their liquids' measured surface tensions), and were 0.76 J/m² too high on average, most of all on nitrides, SiC and diamond, and their differences were worse than predicting none (1.04 against 0.54 J/m²). The dipole is unchecked. Where two metals' barriers were calculated to differ by 0.65 eV or more, the measured difference was typically a third of that, so a ranking of metals is the calculation's, and may not hold in real contacts. The 25 electron barriers that were calculated at 0.6 eV or less, with 1.5 eV or more for holes, were 0.5 eV too low on average. About a fifth of the library was added after this comparison: most of its magnets, ordered alloys and semimetals, every crystal of over 24 atoms, and those with Pr, Nd or a noble gas. Eleven electron barriers with those metals, seven of them Cr's, were then 0.77 eV off, or 0.43 without Cr on BN, which was 2.2 eV too low. Three more were stopped unfinished.", "properties": {"electron barrier": {"bar": "missed, with an error in a change of substrate of 0.63 eV, against a bar of 0.40 and 1.31 for predicting no change", "least_change_taken_as_resolved": "0.65 eV"}, "hole barrier": {"bar": "missed, with an error in a change of substrate of 0.80 eV, against a bar of 0.40 and 1.71 for predicting no change", "least_change_taken_as_resolved": "0.8 eV"}}, "failed": {"a barrier's change between two metals on one substrate": "an error of 0.44 eV, against a bar of 0.40 and 0.38 for predicting no change", "work of separation": "an error in a change of 1.04 J/m², against a bar of 0.45 and 0.54 for predicting no change"}}, "known_limit": "Against measurements of liquid metals on crystals with a gap, this method's works of separation did worse than predicting no change. They are those of ideal, clean faces, and can be many times the measured ones, above all on diamond, SiC and nitrides.", "warnings": ["Under this face, TiW's ordered cell has planes with unlike shares of Ti and W, where a random alloy's are alike. So its bare levels and the values belong to this ordering and ending, and needn't be the alloy's.", "TiW is a small ordered cell, which stands for a crystal whose mixed atoms are usually disordered.", "Nothing tests how far the two crystals would react in time, or whether this interface could be grown. Other faces, endings or oxygen contents can give very different values."], "caution": "Some of these results are doubtful; see the notes after them.", "substrate": {"formula": "MgI2", "space_group": "P-3m1", "lattice_lengths_A": [4.155, 4.155, 6.869], "face": "(01-11)", "cells_in_the_ending": 1, "outer_planes_before_relaxing": "MgI, I at 0.6 Å", "on_the_relaxed_bare_face": "each element's outermost atom lies at a depth of 0.0 Å for I and 0.8 Å for Mg", "hse06_gap_eV": 4.14, "r2scan_rvv10_gap_without_spin_orbit_coupling_eV": 4.08, "spin_orbit_coupling_included": true, "bare_ionisation_energy_eV": 6.65, "bare_electron_affinity_eV": 2.51}, "film": {"formula": "TiW", "space_group": "Fd-3m", "lattice_lengths_A": [6.341, 6.341, 6.341], "face": "(111)", "cells_in_the_ending": 1, "outer_planes_before_relaxing": "Ti, Ti at 0.9 Å, W at 1.8 Å, W at 2.7 Å", "on_the_relaxed_bare_face": "each element's outermost atom lies at a depth of 0.0 Å for Ti and 1.6 Å for W", "note": "The lattice lengths are the unstrained crystal's, and the bare levels the strained film's.", "bare_work_function_eV": 3.44}, "fit": "7 cells of TiW(111) on 4 of MgI₂(01-11), with [1-21] along [1-213], in 128.9 Å² and 184 atoms; the film is strained by +3.9% and +1.8% in the plane and −3.0% along its normal", "values": {"electron_barrier_eV": 1.61, "hole_barrier_eV": 2.52, "work_of_separation_J_per_m2": 1.27, "shortest_distance_across_A": 2.74, "interface_dipole_eV": -0.68}, "standard_errors": {}, "definitions": {"electron_barrier_eV": "The substrate's conduction edge less the Fermi level.", "hole_barrier_eV": "The Fermi level less the substrate's valence edge.", "work_of_separation_J_per_m2": "The energy to part the interface into two relaxed slabs, with the film still strained.", "shortest_distance_across_A": "The shortest distance between an atom of the substrate and one of the film.", "interface_dipole_eV": "How far joining raises the film's levels against the substrate's, from where a common vacuum level puts them."}, "search": ["the learned potential PET-MAD, with D3's dispersion, relaxed 48 placings of 3 pairs of endings, and has a work of separation of 1.41 J/m² for this one", "MgI₂ ends, before relaxing and in one cell of its face, in MgI, I at 0.6 Å", "TiW ends, before relaxing and in one cell of its face, in Ti, Ti at 0.9 Å, W at 1.8 Å, W at 2.7 Å", "TiW's indices are on its ordered cell's axes, and its (111) is the (111) face of its parent bcc"], "other_endings": ["in the same DFT with TiW ending in Ti, W at 0.9 Å, W at 1.8 Å, Ti at 2.7 Å, which ranks 0.12 J/m² behind: electron barrier 1.59 eV, hole barrier 2.55 eV, dipole −0.74 eV and work of separation 1.16 J/m², with a bare work function of 3.36 eV for TiW and Ti–I nearest across (its joined cell's furthest atom, of Mg, moved 2.12 Å; less sure, for a rearranged joined cell and the start of a reaction or of mixing)", "in the same DFT with TiW ending in W, W at 0.9 Å, Ti at 1.8 Å, Ti at 2.7 Å, which ranks 0.30 J/m² behind: electron barrier 1.72 eV, hole barrier 2.42 eV, dipole +0.25 eV and work of separation 1.10 J/m², with a bare work function of 4.49 eV for TiW and W–Mg nearest across (its joined cell's furthest atom, of Mg, moved 2.36 Å; less sure, for a rearranged joined cell)"], "bonding": "shortest distance across 2.74 Å (W–Mg, the film's atom first); contacts within 1.17 times their covalent radii and 0.7 Å of both atoms' shortest: W–Mg 2.3 per nm² at 2.74–2.86 Å, Ti–I 13.2 per nm² at 2.78–3.39 Å, Ti–Mg 16.3 per nm² at 2.95–3.47 Å", "structure": {"cell_A": [[-2.078, 7.755, 0.0], [-14.544, -7.755, 0.0], [0.0, 0.0, 46.08]], "symbols": "I Mg I I Mg I I Mg I I Mg I I Mg I I Mg I I Mg I I Mg I I Mg I I Mg I I Mg I I Mg I I Mg I I Mg I I Mg I I Mg I I Mg I I Mg I I Mg I I Mg I I Mg I I Mg I I Mg I I Mg I W W Ti Ti W W Ti Ti W W Ti Ti W W Ti Ti W W Ti Ti W W Ti Ti W W Ti Ti W W Ti Ti W W Ti Ti W W Ti Ti W W Ti Ti W W Ti Ti W W Ti Ti W W Ti Ti W W Ti Ti W W Ti Ti W W Ti Ti W W Ti Ti W W Ti Ti W W Ti Ti W W Ti Ti W W Ti Ti W W Ti Ti W W Ti Ti W W Ti Ti W W Ti Ti W W Ti Ti W W Ti Ti", "substrate_atoms": 72, "positions_from_the_learned_potential_A": [[-10.39, 2.5, 7.02], [-8.32, 0.8, 7.83], [-6.23, -1.34, 7.91], [-8.31, 1.0, 10.65], [-6.23, -1.07, 10.81], [-8.31, -3.09, 11.09], [-6.23, -0.71, 13.71], [-8.31, -2.75, 14.0], [-8.31, 2.98, 14.29], [-8.31, -2.38, 16.9], [-8.31, 3.34, 17.19], [-10.39, 1.31, 17.48], [-8.31, 3.7, 20.17], [-10.35, 1.66, 20.27], [-8.37, -0.19, 21.05], [-10.05, 2.37, 24.09], [-13.44, 0.31, 24.11], [-6.08, -1.93, 24.05], [-6.24, 2.5, 7.02], [-4.16, 0.8, 7.83], [-4.16, 6.41, 7.91], [-4.15, 1.0, 10.65], [-2.08, -1.07, 10.81], [-6.23, 4.67, 11.09], [-2.08, -0.71, 13.71], [-6.23, 5.01, 14.0], [-4.16, 2.98, 14.29], [-6.23, 5.37, 16.9], [-4.16, 3.34, 17.19], [-6.23, 1.31, 17.48], [-4.16, 3.71, 20.11], [-6.23, 1.58, 20.33], [-4.15, -0.25, 20.84], [-6.09, 2.28, 23.43], [-8.36, -0.2, 25.03], [-4.04, 6.48, 24.18], [-2.08, 2.5, 7.02], [-14.55, -6.95, 7.83], [-14.54, -1.34, 7.91], [-14.54, -6.76, 10.65], [-14.54, -1.07, 10.81], [-2.08, 4.67, 11.09], [-14.54, -0.71, 13.71], [-2.08, 5.01, 14.0], [-14.54, -4.78, 14.29], [-2.08, 5.37, 16.9], [-14.54, -4.42, 17.19], [-2.08, 1.31, 17.48], [-14.58, -3.96, 20.06], [-2.11, 1.62, 20.28], [-16.59, -0.11, 20.95], [-2.17, 2.52, 23.41], [-4.04, 0.76, 24.93], [-14.69, -2.28, 24.01], [-12.47, -5.26, 7.02], [-12.47, 0.8, 7.83], [-10.39, -1.34, 7.91], [-12.46, 1.0, 10.65], [-10.39, -1.07, 10.81], [-12.46, -3.09, 11.09], [-10.39, -0.71, 13.71], [-12.47, -2.75, 14.0], [-10.39, -4.78, 14.29], [-12.47, -2.38, 16.9], [-10.39, -4.42, 17.19], [-12.47, -6.45, 17.48], [-10.32, -4.01, 20.07], [-12.54, -6.01, 20.25], [-12.51, -0.08, 21.18], [-12.3, -4.92, 23.14], [-14.22, -5.94, 24.98], [-10.67, -1.68, 24.18], [-2.13, 2.55, 39.06], [-14.1, -5.94, 38.37], [-1.44, -0.03, 37.72], [-2.13, 2.55, 36.65], [-14.1, -5.94, 35.79], [-1.44, -0.04, 34.91], [-2.14, 2.55, 34.03], [-14.11, -5.95, 33.13], [-1.44, -0.04, 32.25], [-2.14, 2.55, 31.36], [-14.12, -5.95, 30.45], [-1.45, -0.05, 29.54], [-2.12, 2.52, 28.7], [-14.18, -5.93, 27.73], [-1.62, -0.12, 26.82], [-2.19, 2.85, 26.2], [-12.22, -4.1, 39.06], [-9.65, -4.83, 38.37], [-13.61, 1.07, 37.72], [-12.22, -4.1, 36.65], [-9.65, -4.84, 35.79], [-13.61, 1.07, 34.91], [-12.23, -4.1, 34.03], [-9.66, -4.84, 33.13], [-13.61, 1.07, 32.25], [-12.23, -4.1, 31.36], [-9.66, -4.84, 30.49], [-13.61, 1.1, 29.61], [-12.25, -4.11, 28.64], [-9.68, -4.82, 27.81], [-13.74, 0.92, 27.0], [-11.81, -4.35, 26.04], [-15.48, -0.77, 39.06], [-12.91, -1.51, 38.37], [-14.8, -3.36, 37.72], [-15.49, -0.77, 36.65], [-12.92, -1.51, 35.79], [-14.8, -3.36, 34.91], [-15.49, -0.78, 34.03], [-12.92, -1.52, 33.13], [-14.8, -3.36, 32.25], [-15.49, -0.78, 31.36], [-12.92, -1.52, 30.49], [-14.79, -3.38, 29.55], [-15.49, -0.78, 28.69], [-12.89, -1.54, 27.89], [-14.58, -3.31, 26.8], [-15.76, -0.92, 26.13], [-7.77, -2.99, 39.06], [-7.28, 4.03, 38.37], [-9.16, 2.18, 37.72], [-7.77, -2.99, 36.65], [-7.28, 4.03, 35.79], [-9.16, 2.18, 34.91], [-7.78, -2.99, 34.03], [-7.28, 4.02, 33.13], [-9.16, 2.18, 32.25], [-7.78, -2.99, 31.36], [-7.29, 4.03, 30.49], [-9.19, 2.2, 29.58], [-7.82, -2.96, 28.66], [-7.39, 4.04, 27.82], [-9.17, 2.12, 26.89], [-7.85, -3.22, 26.07], [-11.03, 0.34, 39.06], [-8.46, -0.4, 38.37], [-10.34, -2.25, 37.72], [-11.04, 0.33, 36.65], [-8.46, -0.4, 35.79], [-10.34, -2.25, 34.91], [-11.04, 0.33, 34.03], [-8.47, -0.41, 33.13], [-10.35, -2.25, 32.25], [-11.04, 0.33, 31.36], [-8.47, -0.39, 30.48], [-10.34, -2.27, 29.57], [-11.05, 0.32, 28.69], [-8.49, -0.39, 27.81], [-10.37, -2.13, 26.89], [-11.28, 0.69, 26.11], [-5.39, 5.87, 39.06], [-2.82, 5.14, 38.37], [-4.71, 3.29, 37.72], [-5.4, 5.87, 36.65], [-2.83, 5.13, 35.79], [-4.71, 3.29, 34.91], [-5.4, 5.87, 34.03], [-2.83, 5.13, 33.13], [-4.71, 3.28, 32.25], [-5.4, 5.87, 31.36], [-2.81, 5.14, 30.46], [-4.72, 3.29, 29.68], [-5.43, 5.89, 28.62], [-2.74, 5.15, 27.83], [-4.68, 3.34, 27.27], [-5.88, 5.4, 26.0], [-6.58, 1.44, 39.06], [-4.01, 0.71, 38.37], [-5.89, -1.14, 37.72], [-6.58, 1.44, 36.65], [-4.01, 0.7, 35.79], [-5.89, -1.14, 34.91], [-6.59, 1.44, 34.03], [-4.02, 0.7, 33.13], [-5.9, -1.15, 32.25], [-6.59, 1.44, 31.36], [-4.02, 0.68, 30.47], [-5.91, -1.16, 29.54], [-6.6, 1.43, 28.71], [-4.04, 0.69, 27.77], [-6.0, -1.04, 26.81], [-6.53, 1.95, 26.15]], "relaxed_positions_A": [[-10.39, 2.5, 7.02], [-8.32, 0.8, 7.83], [-6.23, -1.34, 7.91], [-8.31, 1.0, 10.65], [-6.23, -1.07, 10.81], [-8.31, -3.09, 11.09], [-6.23, -0.71, 13.71], [-8.31, -2.75, 14.0], [-8.31, 2.98, 14.29], [-8.31, -2.38, 16.9], [-8.31, 3.34, 17.19], [-10.39, 1.31, 17.48], [-8.31, 3.72, 20.15], [-10.34, 1.65, 20.29], [-8.35, -0.21, 20.97], [-10.09, 2.35, 24.01], [-13.39, 0.2, 24.16], [-6.11, -1.88, 24.09], [-6.24, 2.5, 7.02], [-4.16, 0.8, 7.83], [-4.16, 6.41, 7.91], [-4.15, 1.0, 10.65], [-2.08, -1.07, 10.81], [-6.23, 4.67, 11.09], [-2.08, -0.71, 13.71], [-6.23, 5.01, 14.0], [-4.16, 2.98, 14.29], [-6.23, 5.37, 16.9], [-4.16, 3.34, 17.19], [-6.23, 1.31, 17.48], [-4.16, 3.73, 20.09], [-6.21, 1.61, 20.38], [-4.14, -0.26, 20.83], [-6.1, 2.38, 23.43], [-8.39, -0.18, 25.02], [-3.92, 6.5, 24.21], [-2.08, 2.5, 7.02], [-14.55, -6.95, 7.83], [-14.54, -1.34, 7.91], [-14.54, -6.76, 10.65], [-14.54, -1.07, 10.81], [-2.08, 4.67, 11.09], [-14.54, -0.71, 13.71], [-2.08, 5.01, 14.0], [-14.54, -4.78, 14.29], [-2.08, 5.37, 16.9], [-14.54, -4.42, 17.19], [-2.08, 1.31, 17.48], [-14.58, -3.97, 20.05], [-2.1, 1.62, 20.32], [-16.59, -0.17, 20.86], [-2.18, 2.49, 23.39], [-4.02, 0.82, 24.95], [-14.66, -2.32, 24.05], [-12.47, -5.26, 7.02], [-12.47, 0.8, 7.83], [-10.39, -1.34, 7.91], [-12.46, 1.0, 10.65], [-10.39, -1.07, 10.81], [-12.46, -3.09, 11.09], [-10.39, -0.71, 13.71], [-12.47, -2.75, 14.0], [-10.39, -4.78, 14.29], [-12.47, -2.38, 16.9], [-10.39, -4.42, 17.19], [-12.47, -6.45, 17.48], [-10.32, -4.01, 20.07], [-12.51, -6.03, 20.29], [-12.48, -0.13, 21.13], [-12.35, -5.04, 23.12], [-14.24, -5.94, 25.03], [-10.53, -1.84, 24.15], [-2.16, 2.57, 39.05], [-14.13, -5.92, 38.36], [-1.47, -0.02, 37.72], [-2.16, 2.56, 36.65], [-14.13, -5.93, 35.78], [-1.47, -0.02, 34.9], [-2.17, 2.56, 34.02], [-14.14, -5.93, 33.12], [-1.47, -0.02, 32.24], [-2.17, 2.56, 31.35], [-14.13, -5.93, 30.44], [-1.46, -0.04, 29.58], [-2.11, 2.52, 28.7], [-14.18, -5.91, 27.77], [-1.67, -0.04, 26.88], [-2.19, 3.03, 26.21], [-12.25, -4.08, 39.05], [-9.68, -4.82, 38.36], [-13.64, 1.09, 37.72], [-12.25, -4.08, 36.65], [-9.68, -4.82, 35.78], [-13.64, 1.09, 34.9], [-12.26, -4.09, 34.02], [-9.69, -4.82, 33.12], [-13.64, 1.08, 32.24], [-12.26, -4.08, 31.35], [-9.68, -4.82, 30.44], [-13.63, 1.14, 29.61], [-12.28, -4.06, 28.65], [-9.7, -4.81, 27.79], [-13.78, 0.89, 27.0], [-11.74, -4.36, 26.06], [-15.51, -0.76, 39.05], [-12.94, -1.49, 38.36], [-14.83, -3.34, 37.72], [-15.52, -0.76, 36.65], [-12.95, -1.5, 35.78], [-14.83, -3.34, 34.9], [-15.52, -0.76, 34.02], [-12.95, -1.5, 33.12], [-14.83, -3.35, 32.24], [-15.52, -0.76, 31.35], [-12.95, -1.5, 30.49], [-14.82, -3.35, 29.59], [-15.51, -0.74, 28.71], [-12.9, -1.51, 27.94], [-14.56, -3.22, 26.85], [-16.0, -0.98, 26.13], [-7.8, -2.97, 39.05], [-7.3, 4.05, 38.36], [-9.19, 2.2, 37.72], [-7.8, -2.98, 36.65], [-7.31, 4.04, 35.78], [-9.19, 2.2, 34.9], [-7.81, -2.98, 34.02], [-7.31, 4.04, 33.12], [-9.19, 2.19, 32.24], [-7.81, -2.98, 31.35], [-7.31, 4.04, 30.45], [-9.22, 2.22, 29.62], [-7.81, -2.95, 28.66], [-7.37, 4.06, 27.81], [-9.07, 2.06, 26.85], [-8.02, -3.37, 26.07], [-11.06, 0.35, 39.05], [-8.49, -0.38, 38.36], [-10.37, -2.23, 37.72], [-11.07, 0.35, 36.65], [-8.49, -0.39, 35.78], [-10.37, -2.24, 34.9], [-11.07, 0.35, 34.02], [-8.5, -0.39, 33.12], [-10.38, -2.24, 32.24], [-11.07, 0.35, 31.35], [-8.49, -0.39, 30.49], [-10.35, -2.28, 29.61], [-11.06, 0.3, 28.69], [-8.48, -0.42, 27.85], [-10.39, -2.09, 26.93], [-11.26, 0.79, 26.14], [-5.42, 5.89, 39.05], [-2.85, 5.16, 38.36], [-4.73, 3.31, 37.72], [-5.43, 5.89, 36.65], [-2.85, 5.15, 35.78], [-4.73, 3.3, 34.9], [-5.43, 5.88, 34.02], [-2.86, 5.15, 33.12], [-4.74, 3.3, 32.24], [-5.43, 5.89, 31.35], [-2.83, 5.17, 30.44], [-4.73, 3.33, 29.71], [-5.47, 5.9, 28.65], [-2.81, 5.19, 27.86], [-4.69, 3.24, 27.35], [-5.78, 5.31, 26.03], [-6.61, 1.46, 39.05], [-4.04, 0.72, 38.36], [-5.92, -1.13, 37.72], [-6.61, 1.46, 36.65], [-4.04, 0.72, 35.78], [-5.92, -1.13, 34.9], [-6.62, 1.45, 34.02], [-4.05, 0.71, 33.12], [-5.93, -1.13, 32.24], [-6.62, 1.45, 31.35], [-4.04, 0.7, 30.48], [-5.91, -1.17, 29.58], [-6.62, 1.4, 28.71], [-4.05, 0.63, 27.8], [-6.02, -1.09, 26.86], [-6.47, 1.96, 26.16]], "largest_force_eV_per_A": 0.018}, "notes_on_the_results": {"warnings": ["The joined cell has rearranged, moving an atom of Mg in MgI₂ by 2.3 Å, and another search could end elsewhere.", "The crystals have begun to react or mix, and the values include that. These atoms have lost at least half of their shortest bonds to their own crystal, and are bonded to the other: 2 I of MgI₂ (from Mg to Ti)."]}, "run_times": ["structure search with the learned potential PET-MAD and D3 (184 atoms): 314 s on 16 vCPUs (AMD EPYC).", "r²SCAN+rVV10 potentials and edges of a bulk crystal in our DFT code (3 atoms): 5 s on 16 vCPUs (AMD EPYC).", "HSE06 band edges of a bulk crystal in our DFT code (3 atoms): 6 s on 16 vCPUs (AMD EPYC).", "r²SCAN+rVV10 relaxation of a slab in our DFT code, 7 runs (72 to 184 atoms): 60 to 1,763 s each on 16 vCPUs (Intel Xeon).", "r²SCAN+rVV10 single point of a slab in our DFT code, 3 runs (184 atoms): 240 to 395 s each on 60 vCPUs (Intel Xeon).", "r²SCAN+rVV10 single point of a slab in our DFT code, 4 runs (72 to 112 atoms): 63 to 139 s each on 16 vCPUs (AMD EPYC, Intel Xeon)."]}